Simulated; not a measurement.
{"subject": "a clean grain boundary", "material": "IrAl (CsCl type)", "boundary": "Σ3 (552)/(112)[1-10] asymmetric tilt boundary", "method": "Plane-wave PAW DFT in our DFT code, at 0 K, without vibrations or spin–orbit coupling. The cell is a periodic bicrystal of 128 atoms, with two equivalent boundaries about 13 Å apart. r²SCAN relaxed its atoms (to 0.01 eV/Å, from a shaken start in place of the program's test for saddles) and its third vector, with the other two held at r²SCAN's bulk lattice. The boundary's energy is the bicrystal's excess over the perfect crystal, on the same k-points in the plane. The work of separation is the energy to part one boundary into two faces in the same repeat, so it has no plastic work and no larger reconstruction. The faces are as the cut leaves them, and may keep part of the boundary. r²SCAN relaxed the faces on a coarser mesh, and their energy is on the bicrystal's. The values in PBEsol and RPBE are single points on r²SCAN's structures, scaled evenly to each method's own bulk volume. The bicrystal's mesh has 56 k-points, a Gaussian smearing of 0.15 eV is extrapolated to none, and the smooth cutoff's middle is 570 eV in r²SCAN, 450 eV in PBEsol and 450 eV in RPBE. The search for lower electronic states was on for these energies.", "search": "Potentials only proposed the structures. 4,317 trials, many with annealing, varied the grains' slide and the boundary's number of atoms, in repeats of up to 2 coincidence cells, at the crystal's own composition. Most ran on the learned potential NEP89, and the learned potential PET-MAD ranked the best. The first two searches, which were independent, ended on the same energy. r²SCAN relaxed 5 candidates, and this is the lowest that ended soundly, or the simplest within 0.003 J/m² plus 0.7% of it. The cut is the weakest that the potential found among 98 flat and wavy ones, with the two weakest compared in r²SCAN.", "lab_check": "Our energies of conducting compounds' boundaries have no lab check, as we found no usable measurement.", "our_tests": "These are of samples from all our crystals. Of 62 boundaries searched again, about three times as long and from other seeds, 4 fell by 3 to 5% in energy and no other by over 1%. In 30, grains 1.7 times as thick changed the energy by 1.3% on average (at most 6.5%), and the excess volume by 0.03 Å (10% of its mean). Relaxing 13 again, with no symmetry and the program's own tolerances and test for saddles, left 12 within 0.5%, while one grain of the other transformed. On six, VASP's r²SCAN was within 3% of our DFT code's in the work of separation, and in the energy within 4%, or 0.003 J/m² for a twin of 0.02.", "doubts": ["Its work of separation is an upper bound, as a larger repeat or a further search may find a weaker cut."], "geometry": {"disorientation_deg": 60.0, "lower_grain's_directions": {"x": "[1-10]", "y": "[11-5]"}, "r²SCAN_lattice_constants_A": [2.994, 2.994, 2.994], "in_series": ["the misorientation of the (111) twin, on other planes through [1-10], at 19.5° (the plane's inclination to (111))"]}, "boundary_energy_J_m2": {"r²SCAN": 1.478, "PBEsol": 1.487, "RPBE": 1.287}, "work_of_separation_J_m2": {"r²SCAN": 3.47, "PBEsol": 3.61, "RPBE": 2.81}, "agreement": "The methods agree on the sign of the boundary's energy, and span 14% of r²SCAN's value. The methods agree on the sign of the work of separation, and span 23% of r²SCAN's value.", "r²SCAN_form": {"about": "A bond joins unlike atoms within 3.24 Å, so any between like atoms go uncounted. An atom is disturbed if its nearest shells, of twelve or more atoms, lie, as a root mean square, over a tenth of the shortest bond from their places in either grain. A hole's radius is the distance from its middle to the nearest nucleus. Counts are for one boundary.", "excess_volume_A3_per_A2": 0.43, "repeat_in_coincidence_cells": 1, "repeat's_area_A2": 65.9, "the_boundary's_plane_is": "no mirror or glide plane", "disturbed_atoms_per_nm2": 36.4, "net_bonds_missing_per_nm2": 18.2, "bonds_cut_in_separation_per_nm2": 19.7, "shortest_distances_A": {"bicrystal": {"Al–Al": 2.39, "Al–Ir": 2.42, "Ir–Ir": 2.85}, "bulk": {"Al–Al": 2.99, "Al–Ir": 2.59, "Ir–Ir": 2.99}}, "roomiest_hole's_radius_A": {"bicrystal": 2.15, "bulk": 1.67}}, "r²SCAN_sites": {"about": "The 12 most disturbed of the boundary's unlike sites, and then the bulk's.", "columns": ["element", "height_over_the_boundary_A", "in_each_repeat", "bonds", "shortest_bond_A", "mean_bond_A", "voronoi_volume_A3"], "rows": [["Ir", -0.9, 1, 7, 2.49, 2.61, 15.0], ["Ir", 0.26, 1, 8, 2.62, 2.7, 15.8], ["Al", 0.26, 1, 6, 2.49, 2.57, 14.7], ["Ir", 1.42, 1, 7, 2.52, 2.58, 14.5], ["Al", 0.56, 1, 7, 2.42, 2.58, 13.2], ["Al", -0.45, 1, 7, 2.42, 2.58, 13.1], ["Al", -1.64, 1, 7, 2.43, 2.57, 13.1], ["Al", 1.75, 1, 7, 2.44, 2.58, 13.1], ["Al", -2.14, 1, 9, 2.49, 2.81, 16.2], ["Ir", -2.14, 1, 7, 2.54, 2.58, 14.1], ["Al", -0.92, 1, 7, 2.58, 2.61, 14.5], ["Al", 1.36, 1, 5, 2.55, 2.62, 16.2], ["Ir", "bulk", null, 8, 2.59, 2.59, 13.4], ["Al", "bulk", null, 8, 2.59, 2.59, 13.4]]}, "r²SCAN_other_forms": [{"repeat_in_coincidence_cells": 1, "boundary_energy_J_m2": 1.627, "excess_volume_A3_per_A2": 0.56}, {"repeat_in_coincidence_cells": 1, "boundary_energy_J_m2": 1.635, "excess_volume_A3_per_A2": 0.54}], "r²SCAN_structure": {"about": "The relaxed bicrystal, in Cartesian Å. One boundary lies at z = 13.47, and the other at about 1.", "cell": [[4.234, 0.0, 0.0], [0.0, 15.555, 0.0], [0.0, -7.209, 26.938]], "atoms": ["Ir 3.18 1.95 0.25", "Ir 3.18 12.20 0.28", "Al 3.18 4.50 0.28", "Al 1.06 10.61 0.99", "Ir 3.18 9.19 1.16", "Ir 1.06 -0.13 1.44", "Al 1.06 7.74 1.46", "Ir 3.18 6.34 1.95", "Al 1.06 4.88 2.13", "Al 3.18 14.01 2.17", "Ir 1.06 12.64 2.45", "Al 1.06 2.03 2.68", "Ir 3.18 3.44 2.68", "Al 3.18 11.20 2.74", "Ir 1.06 9.75 3.25", "Ir 3.18 0.61 3.54", "Al 3.18 8.33 3.55", "Al 1.06 -0.81 3.95", "Ir 1.06 6.92 3.97", "Al 3.18 5.45 4.28", "Ir 3.18 13.22 4.47", "Ir 1.06 4.03 4.71", "Al 1.06 11.80 4.83", "Al 3.18 2.60 5.09", "Ir 3.18 10.36 5.23", "Ir 1.06 1.16 5.55", "Al 1.06 8.90 5.63", "Al 3.18 -0.27 5.98", "Ir 3.18 7.48 5.99", "Al 1.06 6.04 6.35", "Ir 1.06 13.82 6.43", "Ir 3.18 4.61 6.75", "Al 3.18 12.38 6.89", "Al 1.06 3.18 7.12", "Ir 1.06 10.94 7.25", "Ir 3.18 1.73 7.58", "Al 3.18 9.52 7.66", "Ir 1.06 8.07 8.02", "Al 1.06 0.27 8.03", "Al 3.18 6.65 8.38", "Ir 3.18 -1.16 8.45", "Ir 1.06 5.20 8.78", "Al 1.06 12.96 8.92", "Al 3.18 3.76 9.18", "Ir 3.18 11.52 9.29", "Ir 1.06 2.33 9.54", "Al 1.06 10.10 9.72", "Ir 3.18 8.64 10.04", "Al 3.18 0.81 10.06", "Al 1.06 7.22 10.46", "Ir 1.06 -0.61 10.47", "Ir 3.18 5.80 10.75", "Al 1.06 4.36 11.27", "Ir 1.06 12.12 11.33", "Al 3.18 -2.03 11.33", "Ir 3.18 2.92 11.55", "Al 1.06 1.55 11.83", "Al 3.18 10.68 11.88", "Ir 1.06 9.21 12.05", "Al 3.18 7.82 12.55", "Ir 3.18 0.13 12.57", "Ir 1.06 6.37 12.84", "Al 3.18 4.95 13.02", "Al 1.06 11.05 13.73", "Ir 1.06 3.35 13.73", "Ir 1.06 -1.95 13.76", "Al 1.06 0.58 14.02", "Al 3.18 9.31 14.83", "Al 3.18 -1.13 14.87", "Ir 3.18 6.64 14.89", "Ir 3.18 -3.70 14.94", "Ir 3.18 1.52 15.11", "Al 3.18 4.01 15.22", "Al 1.06 7.60 15.86", "Al 1.06 -2.79 16.15", "Ir 1.06 10.15 16.15", "Al 1.06 2.41 16.23", "Ir 1.06 4.99 16.26", "Ir 1.06 -0.22 16.31", "Ir 3.18 8.47 17.33", "Al 3.18 -4.48 17.34", "Al 3.18 5.91 17.37", "Ir 3.18 -1.90 17.45", "Al 3.18 0.66 17.47", "Ir 3.18 3.25 17.53", "Al 1.06 9.34 18.55", "Ir 1.06 6.77 18.58", "Ir 1.06 -3.61 18.65", "Al 1.06 4.17 18.65", "Al 1.06 -1.05 18.71", "Ir 1.06 1.54 18.71", "Al 3.18 7.64 19.78", "Ir 3.18 10.22 19.80", "Ir 3.18 5.03 19.85", "Al 3.18 -2.75 19.87", "Ir 3.18 -0.17 19.94", "Al 3.18 2.41 19.94", "Al 1.06 5.94 21.00", "Ir 1.06 8.51 21.01", "Al 1.06 -4.46 21.07", "Ir 1.06 3.31 21.10", "Ir 1.06 -1.87 21.14", "Al 1.06 0.71 21.17", "Ir 3.18 6.80 22.23", "Al 3.18 9.40 22.24", "Al 3.18 4.18 22.30", "Ir 3.18 -3.60 22.30", "Ir 3.18 1.58 22.37", "Al 3.18 -1.00 22.39", "Ir 1.06 5.10 23.41", "Al 1.06 7.68 23.47", "Ir 1.06 -5.31 23.49", "Al 1.06 2.44 23.58", "Al 1.06 -2.73 23.60", "Ir 1.06 -0.12 23.61", "Ir 3.18 8.56 24.63", "Ir 3.18 3.35 24.69", "Al 3.18 5.93 24.72", "Ir 3.18 -1.81 24.79", "Al 3.18 -4.42 24.80", "Al 3.18 0.75 25.08", "Al 1.06 4.34 25.73", "Ir 1.06 6.83 25.84", "Ir 1.06 -3.51 26.00", "Ir 1.06 1.71 26.06", "Al 1.06 -6.08 26.07", "Al 1.06 -0.96 26.11", "Al 3.18 7.77 26.92"]}, "run_times": ["search for the boundary's low forms, on the learned potential NEP89 (in LAMMPS) and the learned potential PET-MAD, 6 runs: 1,267 to 1,814 s each on 16 vCPUs (AMD EPYC).", "r²SCAN relaxation of the bulk, in our DFT code (2 atoms): 16 s on 16 vCPUs (AMD EPYC).", "r²SCAN relaxation of one form of the boundary, with single points of it and of the perfect crystal, in our DFT code, 3 runs (120 to 128 atoms): 326 to 713 s each on 16 vCPUs (AMD EPYC).", "r²SCAN relaxation of one form of the boundary, with single points of it and of the perfect crystal, in our DFT code, 2 runs (130 to 268 atoms): 313 to 1,820 s each on 32 vCPUs (AMD EPYC, Intel Xeon).", "r²SCAN single points of the bicrystal and the perfect crystal, in our DFT code, 3 runs (120 to 128 atoms): 1,316 to 1,390 s each on 32 vCPUs (AMD EPYC).", "search for the weakest cut, on the learned potential PET-MAD (128 atoms): 110 s on 16 vCPUs (AMD EPYC).", "r²SCAN relaxation and single point of the cleaved cell, in our DFT code, 2 runs (128 atoms): 787 to 1,099 s each on 32 vCPUs (AMD EPYC).", "PBEsol relaxation of the bulk, in our DFT code (2 atoms): 14 s on 16 vCPUs (AMD EPYC).", "PBEsol single points of the bicrystal and the perfect crystal, in our DFT code (128 atoms): 460 s on 16 vCPUs (AMD EPYC).", "PBEsol single point of the cleaved cell, in our DFT code (128 atoms): 201 s on 32 vCPUs (AMD EPYC).", "RPBE relaxation of the bulk, in our DFT code (2 atoms): 12 s on 16 vCPUs (AMD EPYC).", "RPBE single points of the bicrystal and the perfect crystal, in our DFT code (128 atoms): 622 s on 16 vCPUs (AMD EPYC).", "RPBE single point of the cleaved cell, in our DFT code (128 atoms): 308 s on 32 vCPUs (AMD EPYC)."]}